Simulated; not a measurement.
{"title": "Ordered monolayers of R–COOH (R = 1H,1H,2H,2H-perfluorodecyl) on bare Ru(10-10)", "method": "Plane-wave PAW DFT in VASP 6.6.1, at 0 K with no vibrations. rev-vdW-DF2 relaxed the structures, and r²SCAN+rVV10, optB88-vdW and BEEF-vdW are single points on those. The three vdW-DFs use VASP's recommended PAW datasets at 500 eV, and r²SCAN+rVV10 harder ones at 600 eV. The single points have real-space projectors, a dipole correction and on a metal a finer mesh of k-points than the relaxations. Smearing is Gaussian, of 0.15 eV on a metal and otherwise 0.03, and energies are extrapolated to none. At each density, rigid molecules with extended chains were packed from random starts, the learned potential PET-MAD-S with D3 relaxed and varied the best of those, and DFT relaxed the lowest few. The free molecule is the lowest of up to four conformers, with its chain extended.", "known_errors": "This kind of calculation missed our marks against measured monolayers, each of which was compared at its measured density, or else at the one with the lowest energy per molecule. For 33 layers the change of work function was off by 0.5 to 0.6 eV (69 to 87%, by the functional), mostly too negative, which is about as poor as guessing one value. Only 8 of those were measured from a clean face, and there rev-vdW-DF2 was off by 0.4 eV (56%). The tilts of 22 were off by 23° (109%), mostly too large. The thicknesses of 13 were off by 18%, and the densities of 18 by 19%, both mostly too small. The energies are unchecked. A second, harder search of 55 random layers found a packing over 0.1 eV lower for 3 of them, by up to 0.3 eV (16%). It moved their changes of work function, which depend strongly on the packing, by about 0.14 eV (12%) on average, and by up to 1.6 eV. Finer k-points moved 16 layers' energies by at most 0.02 eV (0.3% on average). The layer is a perfect crystal with at most three molecules in its cell, on a flat face. So small a cell can space the heads unevenly, which overstates a layer's crowding. A real layer has disordered chains, domains and pinholes, and may rebuild the face, as thiolates do on Cu, Ag and Au by binding adatoms. The search started from the stated form of the head, with acidic protons free to move, so another form may be lower. No barrier to forming the layer, or to its falling apart, was calculated. The energies leave out the entropy that a gas loses on binding, and any solvent, so they don't by themselves say which density forms. ", "face": {"name": "bare Ru(10-10)", "made": "The slab was cut from the bulk crystal, with 8 atomic layers. The lowest 4 are held at the bulk's places. It keeps the lattice constants of r²SCAN+rVV10, and was relaxed again in each layer's own cell.", "caveat": "In r²SCAN+rVV10 this slab is slightly lower with weak magnetic moments, which are probably an artefact of the functional. The values here are with no spin."}, "molecule": {"formula": "C₁₁H₅F₁₇O₂", "smiles": "OC(=O)CCC(F)(F)C(F)(F)C(F)(F)C(F)(F)C(F)(F)C(F)(F)C(F)(F)C(F)(F)F", "R": "1H,1H,2H,2H-perfluorodecyl"}, "equation": "R–COOH → RCOO* + ½ H₂", "notation": "* marks what is on the face, and a negative energy is downhill from the clean face and the gas. A tilt is from the face's normal, and the thickness runs from the clean face's highest atom to each molecule's highest, both other than H, and is averaged over the cell's molecules. The change of work function is that of the vacuum level over the face, against that under the slab.", "layers": [{"molecules_per_nm²": 3.49, "area_per_molecule_Å²": 28.7, "molecules_in_the_cell": 2, "k_points": "4×8", "energy_of_the_equation_per_molecule_eV": {"rev-vdW-DF2": -2.44, "r²SCAN+rVV10": -2.77, "BEEF-vdW": -2.41}, "energy_per_area_in_rev-vdW-DF2_eV_per_nm²": -8.5, "change_of_work_function_eV": {"rev-vdW-DF2": 0.65, "r²SCAN+rVV10": 0.69, "BEEF-vdW": 0.87}, "work_function_of_the_clean_slab_eV": {"rev-vdW-DF2": 5.04, "r²SCAN+rVV10": 4.83, "BEEF-vdW": 4.96}, "tilt_of_each_tail_degrees": [33, 32], "thickness_Å": 15.1, "gauche_bonds_within_the_cell's_tails": 0, "each_molecule's_bonds_to_the_face_Å": ["O–Ru 2.06, O–Ru 2.08", "O–Ru 2.07, O–Ru 2.07"], "packings_relaxed_with_the_potential": 80, "DFT's_other_packings_above_it_eV_per_molecule": [0.05, 0.11], "notes_on_the_results": {"doubts": ["optB88-vdW gave no energy, since one of its runs didn't converge or stopped."]}}, {"molecules_per_nm²": 2.91, "area_per_molecule_Å²": 34.4, "molecules_in_the_cell": 1, "k_points": "6×8", "energy_of_the_equation_per_molecule_eV": {"rev-vdW-DF2": -2.41, "r²SCAN+rVV10": -2.71, "optB88-vdW": -2.95, "BEEF-vdW": -2.31}, "energy_per_area_in_rev-vdW-DF2_eV_per_nm²": -7.0, "change_of_work_function_eV": {"rev-vdW-DF2": -0.62, "r²SCAN+rVV10": -0.6, "optB88-vdW": -0.58, "BEEF-vdW": -0.44}, "work_function_of_the_clean_slab_eV": {"rev-vdW-DF2": 5.05, "r²SCAN+rVV10": 4.84, "optB88-vdW": 5.04, "BEEF-vdW": 4.96}, "tilt_of_each_tail_degrees": [45], "thickness_Å": 13.0, "gauche_bonds_within_the_cell's_tails": 1, "each_molecule's_bonds_to_the_face_Å": ["O–Ru 2.07, O–Ru 2.08"], "packings_relaxed_with_the_potential": 80, "DFT's_other_packings_above_it_eV_per_molecule": [0.03, 0.06]}, {"molecules_per_nm²": 2.49, "area_per_molecule_Å²": 40.1, "molecules_in_the_cell": 2, "k_points": "4×6", "energy_of_the_equation_per_molecule_eV": {"rev-vdW-DF2": -2.34, "optB88-vdW": -2.8, "BEEF-vdW": -2.2}, "energy_per_area_in_rev-vdW-DF2_eV_per_nm²": -5.8, "change_of_work_function_eV": {"rev-vdW-DF2": -0.77, "optB88-vdW": -0.72, "BEEF-vdW": -0.62}, "work_function_of_the_clean_slab_eV": {"rev-vdW-DF2": 5.04, "r²SCAN+rVV10": 4.83, "optB88-vdW": 5.04, "BEEF-vdW": 4.95}, "tilt_of_each_tail_degrees": [50, 48], "thickness_Å": 12.3, "gauche_bonds_within_the_cell's_tails": 1, "each_molecule's_bonds_to_the_face_Å": ["O–Ru 2.07, O–Ru 2.07", "O–Ru 2.06, O–Ru 2.06"], "packings_relaxed_with_the_potential": 80, "DFT's_other_packings_above_it_eV_per_molecule": [0.01, 0.16], "doubts": ["Some of these results are doubtful; see the notes after them."], "notes_on_the_results": {"doubts": ["r²SCAN+rVV10 gave no energy, since one of its runs didn't converge or stopped."]}}], "between_the_densities": {"molecules_per_nm²_with_the_lowest_energy_per_molecule": {"rev-vdW-DF2": 3.49, "BEEF-vdW": 3.49}, "one_density_is_within_0.05_eV_of_the_lowest_in_every_method": true, "energy_of_each_added_molecule_eV": {"from 2.49 to 2.91 per nm²": {"rev-vdW-DF2": -2.8, "BEEF-vdW": -3.0}, "from 2.91 to 3.49 per nm²": {"rev-vdW-DF2": -2.6, "BEEF-vdW": -2.9}}, "note": "An added molecule's energy is a small difference between two layers, which magnifies their errors several times."}, "structure_of_one_layer": {"molecules_per_nm²": 3.49, "cell_Å": [[-10.788, 4.252, 0.0], [-2.697, -4.252, 0.0], [0.0, 0.0, 42.0]], "atoms_Å": ["Ru -2.70 -3.19 1.00 held", "Ru -1.35 -1.06 1.78 held", "Ru -12.14 1.06 3.34 held", "Ru -10.79 3.19 4.11 held", "Ru -10.79 1.07 5.72", "Ru -9.45 3.19 6.51", "Ru -9.43 1.06 8.02", "Ru -8.08 3.21 8.76", "Ru -10.79 1.06 1.00 held", "Ru -9.44 3.19 1.78 held", "Ru -9.44 1.06 3.34 held", "Ru -8.09 3.19 4.11 held", "Ru -8.09 1.07 5.72", "Ru -9.43 -1.06 6.48", "Ru -6.74 1.06 8.03", "Ru -8.09 -1.06 8.72", "Ru -8.09 1.06 1.00 held", "Ru -9.44 -1.06 1.78 held", "Ru -6.74 1.06 3.34 held", "Ru -8.09 -1.06 4.11 held", "Ru -5.39 1.05 5.72", "Ru -6.75 -1.06 6.49", "Ru -4.05 1.07 8.03", "Ru -5.40 -1.09 8.78", "Ru -5.39 1.06 1.00 held", "Ru -6.74 -1.06 1.78 held", "Ru -4.05 1.06 3.34 held", "Ru -5.39 -1.06 4.11 held", "Ru -2.70 1.06 5.72", "Ru -4.04 -1.07 6.51", "Ru -4.04 -3.20 8.03", "Ru -2.71 -1.07 8.79", "Ru -2.70 1.06 1.00 held", "Ru -4.05 -1.06 1.78 held", "Ru -4.05 -3.19 3.34 held", "Ru -2.70 -1.06 4.11 held", "Ru -2.70 -3.19 5.73", "Ru -1.35 -1.06 6.50", "Ru -12.14 1.08 8.03", "Ru -10.77 3.19 8.79", "O -10.52 3.08 10.85", "C -9.37 3.04 11.42", "O -8.25 3.09 10.80", "C -9.34 2.98 12.93", "C -7.94 2.67 13.48", "C -7.90 2.99 14.96", "F -8.89 2.30 15.62", "F -8.14 4.34 15.15", "C -6.53 2.65 15.64", "F -6.27 1.32 15.42", "F -5.56 3.38 14.99", "C -6.45 2.95 17.18", "F -6.70 4.28 17.36", "F -7.44 2.23 17.79", "C -5.09 2.59 17.87", "F -4.86 1.26 17.71", "F -4.10 3.30 17.25", "C -5.06 2.92 19.41", "F -5.28 4.26 19.57", "F -6.07 2.23 20.02", "C -3.72 2.56 20.14", "F -3.50 1.21 20.01", "F -2.70 3.23 19.53", "C -3.69 2.91 21.66", "F -3.87 4.25 21.83", "F -4.69 2.24 22.30", "C -2.35 2.54 22.40", "F -2.14 1.20 22.38", "F -2.46 2.94 23.69", "F -1.30 3.16 21.84", "H -10.08 2.24 13.27", "H -9.69 3.96 13.30", "H -7.18 3.29 12.97", "H -7.67 1.62 13.32", "O -2.95 -0.87 10.84", "C -4.09 -0.78 11.42", "O -5.22 -0.90 10.83", "C -4.13 -0.45 12.90", "C -2.78 -0.63 13.59", "C -2.84 -0.17 15.03", "F -3.87 -0.79 15.69", "F -3.10 1.20 15.08", "C -1.51 -0.44 15.81", "F -1.20 -1.76 15.63", "F -0.53 0.32 15.20", "C -1.51 -0.12 17.34", "F -1.76 1.21 17.49", "F -2.51 -0.84 17.93", "C -0.16 -0.46 18.08", "F 0.08 -1.80 17.93", "F 0.85 0.24 17.48", "C -0.15 -0.13 19.62", "F -0.38 1.20 19.77", "F -1.16 -0.83 20.22", "C 1.20 -0.49 20.35", "F 1.45 -1.82 20.19", "F 2.21 0.23 19.77", "C 1.21 -0.19 21.89", "F 0.96 1.14 22.09", "F 0.23 -0.92 22.50", "C 2.55 -0.52 22.62", "F 2.84 -1.83 22.54", "F 2.41 -0.18 23.92", "F 3.58 0.19 22.10", "H -4.91 -1.06 13.37", "H -4.46 0.60 12.97", "H -1.99 -0.07 13.07", "H -2.48 -1.69 13.58"]}, "run_times": ["rev-vdW-DF2 relaxation of a molecule in VASP, with the learned potential PET-MAD-S choosing the steps, 2 runs (35 atoms): 858 to 1,319 s each on 32 vCPUs (AMD EPYC).", "single points of a molecule in VASP, in rev-vdW-DF2, optB88-vdW, BEEF-vdW (35 atoms): 770 s on 32 vCPUs (Intel Xeon).", "single points of a molecule in VASP, in r²SCAN+rVV10 (35 atoms): 726 s on 32 vCPUs (AMD EPYC).", "rev-vdW-DF2 relaxation of a molecule in VASP, with the learned potential PET-MAD-S choosing the steps (2 atoms): 160 s on 8 vCPUs (AMD EPYC).", "single points of a molecule in VASP, in rev-vdW-DF2, optB88-vdW, BEEF-vdW (2 atoms): 206 s on 8 vCPUs (AMD EPYC).", "single points of a molecule in VASP, in r²SCAN+rVV10 (2 atoms): 183 s on 8 vCPUs (AMD EPYC).", "search over packings with the learned potential PET-MAD-S and D3, 2 runs (108 to 124 atoms): 500 to 722 s each on 32 vCPUs (AMD EPYC, Intel Xeon).", "rev-vdW-DF2 relaxation in VASP, with the learned potential PET-MAD-S choosing the steps, 12 runs (56 to 124 atoms): 2,012 to 16,420 s each on 32 vCPUs (AMD EPYC, Intel Xeon).", "rev-vdW-DF2 relaxation in VASP, with the learned potential PET-MAD-S choosing the steps, 4 runs (24 to 40 atoms): 1,508 to 2,797 s each on 16 vCPUs (AMD EPYC, Intel Xeon).", "single points in VASP, in rev-vdW-DF2, optB88-vdW, BEEF-vdW, 6 runs (56 to 124 atoms): 4,920 to 19,667 s each on 32 vCPUs (AMD EPYC, Intel Xeon).", "single points in VASP, in r²SCAN+rVV10, 5 runs (24 to 108 atoms): 3,759 to 23,970 s each on 32 vCPUs (AMD EPYC, Intel Xeon).", "single points in VASP, in rev-vdW-DF2, with spin, 3 runs (58 to 124 atoms): 2,177 to 6,137 s each on 32 vCPUs (AMD EPYC).", "single points in VASP, in rev-vdW-DF2, optB88-vdW, BEEF-vdW, 2 runs (24 to 40 atoms): 4,546 to 18,435 s each on 16 vCPUs (AMD EPYC, Intel Xeon).", "search over packings with the learned potential PET-MAD-S and D3 (58 atoms): 305 s on 16 vCPUs (AMD EPYC).", "single points in VASP, with no result as it ran out of memory: 9,108 s on 32 vCPUs (Intel Xeon).", "single points in VASP, with no result as it ran out of memory: 4,681 s on 60 vCPUs (AMD EPYC)."]}